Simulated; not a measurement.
{"series": "Pairs of Cl on a site of O with a defect on a site of O in monoclinic ZrO2, at the charge -1", "what_changes": "the partner", "about": "These values are gathered from the members' own records, and the series may have further members that aren't given here. A pair of members is compared in the methods that have both. The methods disagree on it if two put it in opposite orders, each by more than any stated margin, and it's otherwise too close to tell if one is within that margin. Signs are counted likewise. A percentage is null where the mean size is within the margin. Agreement between methods doesn't show that they're right.", "quantities": [{"quantity": "the relaxation volume with the Fermi level tied to the valence band's edge, in Å³", "methods_and_checks": ["Plane-wave PAW DFT, from supercells' stresses, with each method on its own lattice. Against measurements, and as a share of their mean size, HSE06 missed the volumes of 12 dopants in Si, Ge, GaAs and diamond by 20% on average, the pressure shifts of 16 levels in Si, Ge, GaAs and InP by 19%, and the traceless dipoles of 6 defects in Si and diamond by 26%, with every clear sign right. Most of those levels' shifts are largely the band's own. No other host was checked, and so no oxide or nitride."], "members": [{"member": "C on a site of O", "HSE06": 18.2, "DD-r²SCAN": 25.3, "r²SCAN": 25.2}, {"member": "N on a site of O", "HSE06": 6.8, "DD-r²SCAN": 6.5, "r²SCAN": 6.4}], "agreement": {"margin": 0.7, "all methods": {"on_each_member's_sign": {"agree": 2, "disagree": 0}, "on_each_pair's_order": {"agree": 1, "disagree": 0}}, "DD-r²SCAN against HSE06": {"on_each_member's_sign": {"agree": 2, "disagree": 0}, "on_each_pair's_order": {"agree": 1, "disagree": 0}, "mean_difference": 3.4, "mean_absolute_difference_as_percent_of_the_mean_size": 29.6, "mean_absolute_difference_in_changes_between_members_as_percent_of_their_mean_size": 64.9}, "r²SCAN against HSE06": {"on_each_member's_sign": {"agree": 2, "disagree": 0}, "on_each_pair's_order": {"agree": 1, "disagree": 0}, "mean_difference": 3.3, "mean_absolute_difference_as_percent_of_the_mean_size": 29.6, "mean_absolute_difference_in_changes_between_members_as_percent_of_their_mean_size": 64.9}}}]}